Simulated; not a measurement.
{"series": "Adsorption of CoCp2 on monoclinic ZrO₂(-111)", "what_changes": "how the surface is ended", "about": "These values are gathered from the members' own records, and the series may have further members that aren't given here. A pair of members is compared in the methods that have both. The methods disagree on it if two put it in opposite orders, each by more than any stated margin, and it's otherwise too close to tell if one is within that margin. Signs are counted likewise. A percentage is null where the mean size is within the margin. Agreement between methods doesn't show that they're right.", "quantities": [{"quantity": "adsorption energy, in eV", "methods_and_checks": ["Plane-wave PAW DFT, with one adsorbate in a periodic slab's cell. A learned potential proposed the poses, r²SCAN+rVV10 relaxed the best, and the other functionals took its lowest structure, which they relaxed again on metals and left as it was elsewhere, so another form may be lower in them. Each value is for the lowest structure found in which the adsorbate stays whole, counted from the clean slab and the free adsorbate, and is negative for binding. A member that reacted in every start, or in effect in its lowest structure, is missing. Reactions weren't searched for and no barrier was calculated, so a member with no remark on a lower product may be only metastable too. Members can also differ in their cell, as each one's coverage shows, and unlike surfaces in their slab's thickness and in how fully they're ended."], "members": [{"member": "bare monoclinic ZrO₂(-111)", "note": "0.8 per nm²; C partly bonded to the surface's Zr at 2.98 Å; its class is unchecked against measurements", "r²SCAN+rVV10": -1.08, "rev-vdW-DF2": -0.9, "RPBE-D3": -0.88, "HSE06-D3": -1.16, "ωB97M-V": -1.12}, {"member": "fluorinated monoclinic ZrO₂(-111), with 18.0 F per nm²", "note": "0.8 per nm²; no bond to the surface, with 2 Zr–F bonds of the slab opened; counted from a metastable form of the clean slab; its class is unchecked against measurements; its own record has a doubt", "r²SCAN+rVV10": -1.15, "rev-vdW-DF2": -1.29, "RPBE-D3": -1.45, "HSE06-D3": -1.18}, {"member": "hydroxylated monoclinic ZrO₂(-111), with 4.5 bridging OH per nm²", "note": "0.8 per nm²; C bonded to the surface's Zr at 2.80 Å; its class is unchecked against measurements", "r²SCAN+rVV10": -0.94, "rev-vdW-DF2": -0.78, "RPBE-D3": -0.82, "HSE06-D3": -1.03, "ωB97M-V": -0.98}], "agreement": {"margin": 0.05, "all methods": {"on_each_member's_sign": {"agree": 3, "disagree": 0}, "on_each_pair's_order": {"agree": 2, "disagree": 0, "too_close_to_tell": 1}}, "rev-vdW-DF2 against r²SCAN+rVV10": {"on_each_member's_sign": {"agree": 3, "disagree": 0}, "on_each_pair's_order": {"agree": 3, "disagree": 0}, "mean_difference": 0.0667, "mean_absolute_difference_as_percent_of_the_mean_size": 15.1, "mean_absolute_difference_in_changes_between_members_as_percent_of_their_mean_size": 152.4}, "RPBE-D3 against r²SCAN+rVV10": {"on_each_member's_sign": {"agree": 3, "disagree": 0}, "on_each_pair's_order": {"agree": 3, "disagree": 0}, "mean_difference": 0.00667, "mean_absolute_difference_as_percent_of_the_mean_size": 19.6, "mean_absolute_difference_in_changes_between_members_as_percent_of_their_mean_size": 238.1}, "HSE06-D3 against r²SCAN+rVV10": {"on_each_member's_sign": {"agree": 3, "disagree": 0}, "on_each_pair's_order": {"agree": 2, "disagree": 0, "too_close_to_tell": 1}, "mean_difference": -0.0667, "mean_absolute_difference_as_percent_of_the_mean_size": 6.3, "mean_absolute_difference_in_changes_between_members_as_percent_of_their_mean_size": 28.6}, "ωB97M-V against r²SCAN+rVV10": {"on_each_member's_sign": {"agree": 2, "disagree": 0}, "on_each_pair's_order": {"agree": 1, "disagree": 0}, "mean_difference": -0.04, "mean_absolute_difference_as_percent_of_the_mean_size": 4.0, "mean_absolute_difference_in_changes_between_members_as_percent_of_their_mean_size": 0.0}}}]}